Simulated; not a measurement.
{"material": "F-43m HoAuSn(100) on Pmn2₁ AgCd₂GaS₄(100)", "family": "junctions of semiconductors and insulators", "design": {"substrate": "AgCd2GaS4", "film": "HoAuSn", "fit": 1}, "method": "One abrupt interface between two stoichiometric slabs in vacuum, at 0 K, with the film strained to the substrate. Indices are on the axes of each space group's standard setting. Each crystal was relaxed beforehand in r²SCAN+rVV10 in VASP. The learned potential PET-MAD ranked its faces and endings, and with D3 chose the arrangement, and but for magnetic metals and some other magnets set the film's thinning and inner displacements and each slab's far face, which DFT holds as they are. r²SCAN+rVV10 in our DFT code (PAW, 480 eV, dipole correction) relaxed up to 6 Å on each side of the interface, and the same atoms of each slab alone, for up to three pairs of endings. The values are those of the pair with the highest work of separation less the cost of its two cuts, which is the potential's less what the bare slabs gain in DFT. Band edges are those of the unstrained bulk crystals in HSE06, plus any spin–orbit shift from r²SCAN in VASP, lined up by the atoms' potentials in each slab's middle, and followed to the interface along any field there.", "check_against_measurements": {"summary": "The valence offsets were compared with published measurements on 103 pairs, whatever face was measured, and the conduction offsets on 40, many of them derived from measured gaps. They were 0.91 and 0.93 eV off (root mean square). Half of the valence offsets were within 0.38 eV, but 19 missed by over 1 eV, and the worst by 3.9 eV. Sorted afterwards, those with a face that is said to be made neutral by a partly filled plane, or with a warning of a field, did no better than predicting no change, and those with a gap of over 6 eV were about 1.2 eV off. The work and the dipole are unchecked. About a fifth of the library was added after this comparison: most of its magnets, ordered alloys and semimetals, every crystal of over 24 atoms, and those with Pr, Nd or a noble gas.", "properties": {"valence offset": {"bar": "missed, with a mean error in a change of 0.92 eV, against a bar of 0.35 and 1.76 for predicting no change", "least_change_taken_as_resolved": "0.95 eV"}, "conduction offset": {"bar": "missed, with a mean error in a change of 0.70 eV, against a bar of 0.35 and 1.42 for predicting no change", "least_change_taken_as_resolved": "0.95 eV"}}}, "known_limit": "Where our DFT code holds a lanthanide's 4f shell in the core, it uses pslibrary's PAW files with an added f projector. That projector was set by agreement with VASP, so a repeat in VASP isn't wholly independent.", "warnings": ["The 4f electrons of Ho are held in the core, as for a trivalent atom, by pslibrary's PAW files with an added f projector that was set by agreement with VASP.", "Nothing tests how far the two crystals would react in time, or whether this interface could be grown. Other faces, endings or oxygen contents can give very different values."], "caution": "Some of these results are doubtful; see the notes after them.", "substrate": {"formula": "AgCd2GaS4", "space_group": "Pmn2_1", "lattice_lengths_A": [8.135, 6.902, 6.609], "face": "(100)", "cells_in_the_ending": 1, "outer_planes_before_relaxing": "Cd₂S₂, AgGaS₂ at 2.2 Å", "on_the_relaxed_bare_face": "each element's outermost atom lies at a depth of 0.0 Å for S, 0.9 Å for Cd, 2.3 Å for Ag and 2.4 Å for Ga", "hse06_gap_eV": 2.23, "r2scan_rvv10_gap_without_spin_orbit_coupling_eV": 1.56, "spin_orbit_coupling_included": true, "bare_ionisation_energy_eV": 6.56, "bare_electron_affinity_eV": 4.34}, "film": {"formula": "HoAuSn", "space_group": "F-43m", "lattice_lengths_A": [6.638, 6.638, 6.638], "face": "(100)", "cells_in_the_ending": 2, "outer_planes_before_relaxing": "Au, Ho₂Sn₂ at 1.7 Å", "on_the_relaxed_bare_face": "each element's outermost atom lies at a depth of 0.0 Å for Au, 0.9 Å for Sn and 1.1 Å for Ho", "note": "The lattice lengths are the unstrained crystal's, and the bare levels the strained film's.", "hse06_gap_eV": 0.04, "r2scan_rvv10_gap_without_spin_orbit_coupling_eV": 0.12, "spin_orbit_coupling_included": true, "bare_ionisation_energy_eV": 3.89, "bare_electron_affinity_eV": 3.85}, "fit": "2 cells of HoAuSn(100) on 1 of AgCd₂GaS₄(100), with [001] along [001], in 45.6 Å² and 90 atoms; the film is strained by +4.0% and −0.4% in the plane and −1.5% along its normal", "values": {"valence_offset_eV": 2.0, "conduction_offset_eV": -0.19, "work_of_separation_J_per_m2": 1.56, "shortest_distance_across_A": 2.63, "interface_dipole_eV": -0.68, "alignment": "straddling (type I), with the lower conduction edge in HoAuSn and the higher valence edge in HoAuSn"}, "standard_errors": {"work_of_separation_J_per_m2": 0.01, "interface_dipole_eV": 0.02, "shortest_distance_across_A": 0.01}, "definitions": {"valence_offset_eV": "The film's valence edge less the substrate's.", "conduction_offset_eV": "The film's conduction edge less the substrate's.", "work_of_separation_J_per_m2": "The energy to part the interface into two relaxed slabs, with the film still strained.", "shortest_distance_across_A": "The shortest distance between an atom of the substrate and one of the film.", "interface_dipole_eV": "How far joining raises the film's levels against the substrate's, from where a common vacuum level puts them.", "standard_errors": "Rough allowances for tied endings, a field in a slab, charge in r²SCAN's bands or a semimetal's gap on the k-mesh. They aren't statistical, and leave out the method's own error."}, "search": ["the learned potential PET-MAD, with D3's dispersion, relaxed 32 placings of 2 pairs of endings, and has a work of separation of 1.57 J/m² for this one", "AgCd₂GaS₄ ends, before relaxing and in one cell of its face, in Cd₂S₂, AgGaS₂ at 2.2 Å", "HoAuSn(100) is made neutral by a partly filled outer plane, and ends, before relaxing and in 2 cells of its face, in Au, Ho₂Sn₂ at 1.7 Å", "the potential has no spin, and was given Y in place of Ho"], "other_endings": ["in the same DFT with AgCd₂GaS₄ ending in AgGaS₂, Cd₂S₂ at 2.0 Å, which ranks 0.03 J/m² behind: valence offset +1.99 eV, conduction offset −0.20 eV, dipole −0.73 eV and work of separation 1.53 J/m², with a bare ionisation energy of 6.60 eV for AgCd₂GaS₄ and Ho–S nearest across (its joined cell's furthest atom, of Au, moved 0.51 Å; less sure, for states deep in a bare slab's gap)", "another pair of endings ties with the first, in this ranking or in the potential's alone, so its values could have come first"], "bonding": "shortest distance across 2.63 Å (Ho–S, the film's atom first); contacts within 1.17 times their covalent radii and 0.7 Å of both atoms' shortest: Ho–S 4.4 per nm² at 2.63–2.77 Å, Sn–Cd 4.4 per nm² at 2.80–2.84 Å, Au–Cd 2.2 per nm² at 2.96 Å", "structure": {"cell_A": [[6.609, 0.0, 0.0], [0.0, 6.902, 0.0], [0.0, 0.0, 60.48]], "symbols": "Ag Ga S S S Cd Cd S Ag Ga S S S Cd Cd S Ag Ga S S S Cd Cd S Ag Ga S S S Cd Cd S Ag Ga S S S Cd Cd S Ag Ga S S S Cd Cd S Au Ho Sn Ho Sn Au Au Ho Sn Ho Sn Au Au Ho Sn Ho Sn Au Au Ho Sn Ho Sn Au Au Ho Sn Ho Sn Au Au Ho Sn Ho Sn Au Au Ho Sn Ho Sn Au", "substrate_atoms": 48, "positions_from_the_learned_potential_A": [[3.53, 6.31, 7.9], [0.28, 0.88, 7.92], [5.91, 5.94, 7.29], [2.26, 1.44, 7.19], [5.86, 2.23, 9.37], [0.03, 4.65, 9.32], [3.3, 2.23, 9.34], [2.57, 4.67, 9.57], [0.05, 1.03, 11.53], [3.32, 5.68, 11.47], [2.58, 0.95, 11.44], [5.6, 5.62, 11.44], [2.57, 4.67, 13.36], [3.33, 2.24, 13.47], [0.03, 4.66, 13.52], [5.87, 2.24, 13.63], [3.31, 5.79, 15.53], [0.01, 1.21, 15.53], [5.85, 5.97, 15.53], [2.29, 1.23, 15.53], [5.87, 2.24, 17.43], [0.03, 4.66, 17.54], [3.33, 2.24, 17.59], [2.57, 4.67, 17.7], [0.01, 1.11, 19.6], [3.32, 5.69, 19.6], [2.54, 0.93, 19.6], [5.59, 5.68, 19.6], [2.57, 4.67, 21.49], [3.33, 2.24, 21.61], [0.03, 4.66, 21.65], [5.87, 2.24, 21.77], [3.31, 5.79, 23.67], [0.01, 1.21, 23.67], [5.85, 5.97, 23.67], [2.29, 1.23, 23.67], [5.87, 2.24, 25.55], [0.04, 4.65, 25.65], [3.34, 2.24, 25.71], [2.56, 4.66, 25.85], [0.06, 0.98, 27.57], [3.31, 5.69, 27.73], [2.59, 0.95, 27.75], [5.58, 5.59, 27.74], [2.51, 4.64, 29.62], [3.31, 2.11, 29.88], [6.44, 4.55, 29.84], [5.92, 2.03, 29.78], [4.31, 0.11, 53.29], [6.12, 2.03, 52.15], [2.61, 1.92, 52.27], [2.5, 5.09, 52.15], [6.01, 5.2, 52.27], [4.31, 3.56, 50.51], [1.0, 0.11, 50.57], [5.97, 5.29, 48.89], [2.65, 5.28, 48.89], [2.65, 1.82, 48.89], [5.97, 1.84, 48.89], [4.31, 0.11, 47.24], [1.0, 3.56, 47.24], [5.96, 1.83, 45.6], [2.66, 1.83, 45.6], [2.66, 5.28, 45.6], [5.96, 5.28, 45.6], [4.31, 3.56, 43.97], [1.0, 0.11, 43.97], [5.96, 5.28, 42.33], [2.66, 5.28, 42.33], [2.66, 1.83, 42.33], [5.96, 1.83, 42.33], [4.31, 0.11, 40.7], [1.0, 3.56, 40.7], [5.96, 1.83, 39.06], [2.66, 1.83, 39.06], [2.66, 5.28, 39.06], [5.96, 5.28, 39.06], [4.31, 3.56, 37.43], [1.0, 0.11, 37.43], [5.96, 5.29, 35.79], [2.66, 5.27, 35.77], [2.65, 1.84, 35.79], [5.95, 1.84, 35.77], [4.28, 0.1, 34.12], [1.0, 3.59, 34.13], [5.74, 2.07, 32.42], [2.6, 1.8, 32.59], [2.77, 5.13, 32.32], [5.91, 5.29, 32.55], [0.92, 0.16, 31.16]], "relaxed_positions_A": [[3.53, 6.31, 7.9], [0.28, 0.88, 7.92], [5.91, 5.94, 7.29], [2.26, 1.44, 7.19], [5.86, 2.23, 9.37], [0.03, 4.65, 9.32], [3.3, 2.23, 9.34], [2.57, 4.67, 9.57], [0.05, 1.03, 11.53], [3.32, 5.68, 11.47], [2.58, 0.95, 11.44], [5.6, 5.62, 11.44], [2.57, 4.67, 13.36], [3.33, 2.24, 13.47], [0.03, 4.66, 13.52], [5.87, 2.24, 13.63], [3.31, 5.79, 15.53], [0.01, 1.21, 15.53], [5.85, 5.97, 15.53], [2.29, 1.23, 15.53], [5.87, 2.24, 17.43], [0.03, 4.66, 17.54], [3.33, 2.24, 17.59], [2.57, 4.67, 17.7], [0.01, 1.11, 19.6], [3.32, 5.69, 19.6], [2.54, 0.93, 19.6], [5.59, 5.68, 19.6], [2.57, 4.67, 21.49], [3.33, 2.24, 21.61], [0.03, 4.66, 21.65], [5.87, 2.24, 21.77], [3.31, 5.79, 23.67], [0.01, 1.21, 23.67], [5.85, 5.97, 23.67], [2.29, 1.23, 23.67], [5.87, 2.24, 25.54], [0.05, 4.66, 25.67], [3.34, 2.25, 25.73], [2.57, 4.67, 25.85], [0.07, 0.98, 27.59], [3.33, 5.71, 27.73], [2.6, 0.96, 27.77], [5.6, 5.6, 27.75], [2.55, 4.64, 29.6], [3.38, 2.14, 29.89], [6.49, 4.58, 29.87], [5.96, 2.06, 29.8], [4.29, 0.1, 53.23], [6.1, 2.02, 52.09], [2.59, 1.91, 52.21], [2.48, 5.08, 52.09], [5.99, 5.19, 52.21], [4.29, 3.55, 50.45], [0.98, 0.1, 50.51], [5.95, 5.29, 48.83], [2.63, 5.27, 48.83], [2.63, 1.82, 48.83], [5.95, 1.83, 48.82], [4.29, 0.1, 47.18], [0.98, 3.55, 47.18], [5.94, 1.82, 45.54], [2.64, 1.82, 45.54], [2.64, 5.27, 45.54], [5.94, 5.27, 45.54], [4.29, 3.55, 43.91], [0.98, 0.1, 43.91], [5.94, 5.27, 42.27], [2.64, 5.27, 42.27], [2.64, 1.82, 42.27], [5.94, 1.82, 42.27], [4.29, 0.1, 40.64], [0.98, 3.55, 40.64], [5.94, 1.82, 39.0], [2.64, 1.82, 39.0], [2.64, 5.27, 39.0], [5.94, 5.27, 39.0], [4.29, 3.55, 37.37], [0.98, 0.1, 37.37], [5.94, 5.29, 35.75], [2.64, 5.27, 35.72], [2.62, 1.83, 35.75], [5.93, 1.82, 35.72], [4.24, 0.1, 34.11], [0.97, 3.58, 34.12], [5.7, 2.07, 32.42], [2.56, 1.79, 32.55], [2.7, 5.14, 32.32], [5.82, 5.23, 32.55], [0.84, 0.13, 31.23]], "largest_force_eV_per_A": 0.051}, "notes_on_the_results": {"warnings": ["Alone, the slab of HoAuSn has states deep in its gap, as a face that isn't fully reconstructed does. Its bare levels, the dipole and the work may therefore be far from a real surface's, and so may the line-up where the crystals hardly bond.", "r²SCAN all but closes HoAuSn's gap, so its edges are less sure."]}, "run_times": ["structure search with the learned potential PET-MAD and D3 (90 atoms): 249 s on 16 vCPUs (AMD EPYC).", "r²SCAN+rVV10 potentials and edges of a bulk crystal in our DFT code, 2 runs (3 to 16 atoms): 5 to 10 s each on 16 vCPUs (AMD EPYC).", "HSE06 band edges of a bulk crystal in our DFT code (16 atoms): 14 s on 16 vCPUs (AMD EPYC).", "HSE06 band edges of a bulk crystal in our DFT code (3 atoms): 20 s on 16 vCPUs (AMD EPYC).", "r²SCAN+rVV10 relaxation of a slab in our DFT code, 5 runs (42 to 90 atoms): 33 to 392 s each on 16 vCPUs (AMD EPYC, Intel Xeon).", "r²SCAN+rVV10 single point of a slab in our DFT code, 5 runs (42 to 90 atoms): 30 to 312 s each on 16 vCPUs (AMD EPYC, Intel Xeon)."]}